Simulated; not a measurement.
{"formula": "RaCuCmSe3", "space_group": "Cmcm", "property": "Bader charges", "method": {"name": "r²SCAN+rVV10, with Bader's analysis of the density", "program": "our DFT code", "known_error": "In our tests on over 100 crystals, our DFT code's and VASP's mean charges of an element differed by 0.01 e in the median, and by about 0.3 e at most, in perchlorates, where our DFT code's match a calculation with all the electrons."}, "notes": ["A Bader charge is not an oxidation state: in a salt it's usually smaller, and in an alloy it also counts how the atoms share the space.", "Our own script averages the atoms' charges, and gives any maximum of the density on a bond between two like atoms of a non-metal or metalloid to those atoms.", "The values leave out spin–orbit coupling.", "The remaining notes are on the crystal's structure and ground state.", "Nearly all the compounds of Cm and Ra from which the hull is built are copies of like elements' compounds, so a missing competing phase is likelier than usual.", "The gap in r²SCAN+rVV10 is typically 20 to 30% too narrow, by our tests.", "With spin–orbit coupling a gap in r²SCAN+rVV10 is usually too narrow, so it needn't be nearer the real one than the gap without.", "r²SCAN+rVV10 can choose the wrong magnetic order, or give one to a crystal that really has none."], "caution": "The crystal's structure or ground state is in some doubt; see the notes after the results.", "structure": {"cell": {"a": 4.227, "b": 14.231, "c": 10.803}, "sites": [["Ra", "4c", 0, 0.2559, 0.25], ["Cu", "4c", 0, 0.5347, 0.25], ["Cm", "4a", 0, 0, 0], ["Se", "4c", 0, 0.9364, 0.25], ["Se", "8f", 0, 0.3662, 0.5633]], "relaxed_in": "r²SCAN+rVV10", "starting_structure": "a guess, made by putting other elements into another crystal's structure, with its cell estimated from like compounds, by learned potentials and a fit to DFT's volumes"}, "values": {"mean_charges_e": {"Ra": 1.49, "Cu": 0.31, "Cm": 1.74, "Se": -1.18}, "mean_basin_volumes_Å3": {"Ra": 30.5, "Cu": 14.8, "Cm": 19.8, "Se": 32.4}}, "ground_state": {"method": "r²SCAN+rVV10", "program": "our DFT code", "energy_above_hull_meV_per_atom": 0, "magnetic_order": "antiferromagnetic"}, "notes_on_the_results": {"notes": ["The remaining notes are on the crystal's structure and ground state.", "The ground state's band edges weren't searched for again with spin–orbit coupling, so its gap with that may be too wide."]}, "run_times": {"this_property": ["Our DFT code, r²SCAN+rVV10 single point with Bader charges (24 atoms, 72 k-points, spin-polarised): 3.6 min on 16 vCPUs (Intel Xeon)."]}}